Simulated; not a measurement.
{"formula": "La3Ru4Si12", "space_group": "Cmce", "property": "plasma frequency and Fermi velocity", "method": {"name": "r²SCAN", "program": "The DFT code and BoltzTraP2 26.3.1", "known_error": "In our tests on 28 metals, its plasma frequencies missed the measured ones by 13% in the median and were mostly too high, most of all in the magnets Fe and FeSn, at 1.7 and 2.6 times the measured."}, "notes": ["BoltzTraP2 interpolated the bands from 428 irreducible k-points. The sums over the Fermi surface are at 300 K, without spin–orbit coupling. The plasma frequency is Drude's, unscreened. All electrons are taken to have one mean free path λ, which isn't calculated. Correlations that make electrons heavier are left out."], "values": {"plasma_frequency_eV": 1.68, "rms_fermi_velocity_1e5_m_per_s": 2.78, "resistivity_times_mean_free_path_1e-16_ohm_m2": 50.9, "lowest_plasma_frequency_eV": 1.55, "highest_plasma_frequency_eV": 1.76, "resistivity_times_mean_free_path_along_best_axis_1e-16_ohm_m2": 46.3, "resistivity_times_mean_free_path_along_worst_axis_1e-16_ohm_m2": 59.3}, "structure": {"cell": {"a": 18.662, "b": 8.314, "c": 8.317}, "sites": [["La", "4a", 0, 0, 0], ["La", "8e", 0.25, 0.2464, 0.25], ["Ru", "8d", 0.1673, 0, 0], ["Ru", "8f", 0, 0.1251, 0.6251], ["Si", "8d", 0.2948, 0, 0], ["Si", "8f", 0, 0.1639, 0.3361], ["Si", "16g", 0.1167, 0.0038, 0.7241], ["Si", "16g", 0.1167, 0.2241, 0.5041]], "relaxed_in": "r²SCAN", "starting_structure": "a guess, made by putting other elements into another crystal's structure, and relaxing or resizing it with learned potentials"}, "ground_state": {"method": "r²SCAN", "program": "dft", "energy_above_hull_meV_per_atom": 65, "magnetic_order": "none"}, "notes_on_the_results": {"notes": ["The plasma frequency is 1.76 eV along b, 1.73 along c and 1.55 along a, with a root mean square of 1.68. On their own k-mesh, these sums have 0.24 states per eV and atom at the Fermi level.", "The resistivity times λ is 46.3 × 10⁻¹⁶ Ω m² along b, 48.8 along c and 59.3 along a, with a harmonic mean of 50.9."]}, "run_times": {"this_property": ["r²SCAN single point with band energies, 7 runs (38 atoms, 90 k-points): from 48 s (bands at 36 k-points) to 3.0 min (bands at 320 k-points) on 16 vCPUs (Intel Xeon), summing to 14 min.", "BoltzTraP2, band interpolation and Boltzmann transport, 4 runs (38 atoms, 7 bands): from 2 s (70 irreducible k-points) to 3 s (428 irreducible k-points) on 4 vCPUs (AMD EPYC), summing to 11 s.", "Together these used 3.7 vCPU-hours."]}}